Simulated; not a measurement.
{"material": "Fm-3m CaF₂(111) on R-3m Ba₃P₂O₈(0001)", "family": "junctions of semiconductors and insulators", "design": {"substrate": "Ba3P2O8", "film": "CaF2", "fit": 1}, "method": "One abrupt interface between two stoichiometric slabs in vacuum, at 0 K, with the film strained to the substrate. Indices are on the axes of each space group's standard setting. Each crystal was relaxed beforehand in r²SCAN+rVV10 in VASP. The learned potential PET-MAD ranked its faces and endings, and with D3 chose the arrangement, and but for magnetic metals and some other magnets set the film's thinning and inner displacements and each slab's far face, which DFT holds as they are. r²SCAN+rVV10 in our DFT code (PAW, 480 eV, dipole correction) relaxed up to 6 Å on each side of the interface, and the same atoms of each slab alone, for up to three pairs of endings. The values are those of the pair with the highest work of separation less the cost of its two cuts, which is the potential's less what the bare slabs gain in DFT. Band edges are those of the unstrained bulk crystals in HSE06, plus any spin–orbit shift from r²SCAN in VASP, lined up by the atoms' potentials in each slab's middle, and followed to the interface along any field there.", "check_against_measurements": {"summary": "The valence offsets were compared with published measurements on 103 pairs, whatever face was measured, and the conduction offsets on 40, many of them derived from measured gaps. They were 0.91 and 0.93 eV off (root mean square). Half of the valence offsets were within 0.38 eV, but 19 missed by over 1 eV, and the worst by 3.9 eV. Sorted afterwards, those with a face that is said to be made neutral by a partly filled plane, or with a warning of a field, did no better than predicting no change, and those with a gap of over 6 eV were about 1.2 eV off. The work and the dipole are unchecked. About a fifth of the library was added after this comparison: most of its magnets, ordered alloys and semimetals, every crystal of over 24 atoms, and those with Pr, Nd or a noble gas.", "properties": {"valence offset": {"bar": "missed, with a mean error in a change of 0.92 eV, against a bar of 0.35 and 1.76 for predicting no change", "least_change_taken_as_resolved": "0.95 eV"}, "conduction offset": {"bar": "missed, with a mean error in a change of 0.70 eV, against a bar of 0.35 and 1.42 for predicting no change", "least_change_taken_as_resolved": "0.95 eV"}}}, "known_limit": "Our DFT code often warns that a k-mesh, which is shifted off Γ, lacks the crystal's symmetry. For 107 bulk crystals with that warning, the HSE06 gaps were within 0.1 eV of VASP's. Its effect on the slabs is untested.", "warnings": ["Nothing tests how far the two crystals would react in time, or whether this interface could be grown. Other faces, endings or oxygen contents can give very different values."], "substrate": {"formula": "Ba3P2O8", "space_group": "R-3m", "lattice_lengths_A": [5.575, 5.575, 20.902], "face": "(0001)", "cells_in_the_ending": 1, "outer_planes_before_relaxing": "Ba, O₃ at 0.5 Å, P at 1.1 Å, BaO₂ at 2.6 Å", "on_the_relaxed_bare_face": "each element's outermost atom lies at a depth of 0.0 Å for Ba, 0.4 Å for O and 0.9 Å for P", "hse06_gap_eV": 7.06, "r2scan_rvv10_gap_without_spin_orbit_coupling_eV": 5.98, "spin_orbit_coupling_included": true, "bare_ionisation_energy_eV": 5.31, "bare_electron_affinity_eV": -1.75}, "film": {"formula": "CaF2", "space_group": "Fm-3m", "lattice_lengths_A": [5.427, 5.427, 5.427], "face": "(111)", "cells_in_the_ending": 1, "outer_planes_before_relaxing": "F, Ca at 0.8 Å, F at 1.6 Å", "on_the_relaxed_bare_face": "each element's outermost atom lies at a depth of 0.0 Å for F and 0.9 Å for Ca", "note": "The lattice lengths are the unstrained crystal's, and the bare levels the strained film's.", "hse06_gap_eV": 9.49, "r2scan_rvv10_gap_without_spin_orbit_coupling_eV": 7.94, "spin_orbit_coupling_included": false, "bare_ionisation_energy_eV": 10.06, "bare_electron_affinity_eV": 0.57}, "fit": "7 cells of CaF₂(111) on 3 of Ba₃P₂O₈(0001), with [2-31] along [10-10], in 80.8 Å² and 243 atoms; the film is strained by −4.9% and −4.9% in the plane and +5.5% along its normal", "values": {"valence_offset_eV": -4.29, "conduction_offset_eV": -1.85, "work_of_separation_J_per_m2": 0.27, "shortest_distance_across_A": 2.73, "interface_dipole_eV": 0.47, "alignment": "staggered (type II), with the lower conduction edge in CaF₂ and the higher valence edge in Ba₃P₂O₈"}, "standard_errors": {}, "definitions": {"valence_offset_eV": "The film's valence edge less the substrate's.", "conduction_offset_eV": "The film's conduction edge less the substrate's.", "work_of_separation_J_per_m2": "The energy to part the interface into two relaxed slabs, with the film still strained.", "shortest_distance_across_A": "The shortest distance between an atom of the substrate and one of the film.", "interface_dipole_eV": "How far joining raises the film's levels against the substrate's, from where a common vacuum level puts them."}, "search": ["the learned potential PET-MAD, with D3's dispersion, relaxed 32 placings, and has a work of separation of 0.47 J/m² for this one", "Ba₃P₂O₈ ends, before relaxing and in one cell of its face, in Ba, O₃ at 0.5 Å, P at 1.1 Å, BaO₂ at 2.6 Å", "CaF₂ ends, before relaxing and in one cell of its face, in F, Ca at 0.8 Å, F at 1.6 Å"], "other_endings": [], "bonding": "shortest distance across 2.73 Å (F–Ba, the film's atom first); contacts within 1.17 times their covalent radii and 0.7 Å of both atoms' shortest: F–Ba 3.7 per nm² at 2.73–2.86 Å", "structure": {"cell_A": [[0.0, 9.656, 0.0], [-8.363, -4.828, 0.0], [0.0, 0.0, 53.76]], "symbols": "Ba O O O P O Ba O P O O O Ba Ba O O O P O Ba O P O O O Ba Ba O O O P O Ba O P O O O Ba Ba O O O P O Ba O P O O O Ba Ba O O O P O Ba O P O O O Ba Ba O O O P O Ba O P O O O Ba Ba O O O P O Ba O P O O O Ba Ba O O O P O Ba O P O O O Ba Ba O O O P O Ba O P O O O Ba F Ca F F Ca F F Ca F F Ca F F Ca F F Ca F F Ca F F Ca F F Ca F F Ca F F Ca F F Ca F F Ca F F Ca F F Ca F F Ca F F Ca F F Ca F F Ca F F Ca F F Ca F F Ca F F Ca F F Ca F F Ca F F Ca F F Ca F F Ca F F Ca F F Ca F F Ca F F Ca F F Ca F F Ca F F Ca F F Ca F F Ca F F Ca F F Ca F F Ca F F Ca F F Ca F", "substrate_atoms": 117, "positions_from_the_learned_potential_A": [[-2.79, 4.83, 6.9], [-1.53, 2.33, 7.34], [-4.04, 2.34, 7.33], [-2.8, 0.16, 7.33], [-2.79, 1.61, 7.87], [-2.79, 1.6, 9.41], [-5.57, 3.22, 9.37], [-2.79, 4.83, 9.43], [-8.36, 4.83, 10.97], [-4.05, 4.1, 11.49], [-7.1, 4.1, 11.49], [-5.58, 1.45, 11.49], [-2.79, 1.61, 12.03], [-5.58, 3.22, 13.75], [-4.32, 0.73, 14.29], [-1.26, 0.73, 14.29], [-2.79, 3.37, 14.29], [0.0, 0.0, 14.82], [-5.58, 0.0, 16.36], [-2.79, 1.61, 16.37], [-5.58, 3.22, 16.39], [-5.58, 3.22, 17.92], [-6.83, 2.49, 18.45], [-4.32, 2.49, 18.45], [-5.58, 4.67, 18.45], [-5.58, 0.0, 19.0], [-2.79, 1.61, 20.72], [-4.32, 3.95, 21.2], [-6.84, 3.95, 21.21], [-5.58, 1.76, 21.21], [-5.58, 3.22, 21.73], [-5.56, 3.23, 23.26], [-5.59, -0.01, 23.38], [-2.77, 1.55, 23.29], [-2.8, 1.6, 24.83], [-4.06, 0.89, 25.37], [-1.55, 0.88, 25.4], [-2.8, 3.06, 25.33], [-5.56, 3.24, 25.82], [-5.57, -0.0, 6.9], [-4.32, 7.16, 7.34], [-6.83, -2.49, 7.33], [-5.58, 4.99, 7.33], [-5.58, -3.22, 7.87], [-5.58, 6.43, 9.41], [-8.36, -1.61, 9.37], [-5.57, -0.0, 9.43], [-2.79, 4.83, 10.97], [-6.83, -0.73, 11.49], [-1.53, 4.1, 11.49], [-8.36, -3.37, 11.49], [-5.58, -3.22, 12.03], [-0.0, 3.22, 13.75], [-7.1, -4.1, 14.29], [-4.05, 5.56, 14.29], [-5.58, -1.45, 14.29], [-2.79, 4.83, 14.82], [-8.36, -4.83, 16.36], [-5.58, 6.44, 16.37], [-0.0, 3.22, 16.39], [-0.0, 3.22, 17.92], [-1.26, 2.49, 18.45], [-7.1, -2.34, 18.45], [-8.36, -0.15, 18.45], [-8.36, -4.83, 19.0], [-5.58, -3.22, 20.72], [-7.1, -0.88, 21.21], [-1.26, 3.95, 21.21], [-0.0, 1.76, 21.22], [-0.0, 3.22, 21.74], [-8.36, -1.6, 23.27], [-0.01, 9.64, 23.38], [-5.58, -3.2, 23.31], [-5.57, -3.2, 24.86], [-6.83, -3.93, 25.39], [-4.31, 5.73, 25.37], [-5.57, -1.76, 25.4], [-0.03, 3.2, 25.85], [-8.36, 4.83, 6.9], [-7.11, 2.33, 7.34], [-1.25, 7.17, 7.33], [-0.01, 4.99, 7.33], [-0.0, 6.44, 7.87], [-0.0, 6.43, 9.41], [-2.79, -1.61, 9.37], [-8.36, 4.83, 9.43], [-5.57, 0.0, 10.97], [-1.26, 8.93, 11.49], [-4.32, -0.73, 11.49], [-2.79, 6.28, 11.49], [-8.36, 1.61, 12.03], [-2.79, -1.61, 13.75], [-1.53, 5.56, 14.29], [-6.83, 0.73, 14.29], [-0.0, 8.2, 14.29], [-5.58, -0.0, 14.82], [-2.79, 4.83, 16.36], [-0.0, 6.44, 16.37], [-2.79, 8.05, 16.39], [-2.79, 8.05, 17.92], [-4.05, -2.34, 18.45], [-1.53, 7.32, 18.45], [-2.79, -0.15, 18.45], [-2.79, 4.83, 19.0], [-0.0, 6.44, 20.72], [-1.53, 8.77, 21.23], [-4.05, -0.88, 21.23], [-2.79, 6.59, 21.21], [-2.79, 8.04, 21.76], [-2.78, 8.02, 23.29], [-2.79, 4.85, 23.36], [-8.32, 1.64, 23.32], [-8.35, 1.61, 24.87], [-1.25, 5.69, 25.36], [-7.1, 0.88, 25.41], [-0.0, 7.88, 25.42], [-2.78, 8.04, 25.89], [-5.73, 0.31, 46.86], [-3.74, -0.38, 45.95], [-5.33, -1.76, 45.07], [-3.73, -0.38, 43.52], [-5.33, -1.75, 42.66], [-5.72, 0.31, 41.78], [-5.33, -1.76, 40.21], [-5.73, 0.31, 39.34], [-3.74, -0.38, 38.48], [-5.73, 0.31, 36.9], [-3.74, -0.38, 36.04], [-5.33, -1.76, 35.17], [-3.73, -0.38, 33.58], [-5.35, -1.74, 32.76], [-5.74, 0.32, 31.83], [-5.38, -1.7, 30.22], [-5.72, 0.29, 29.23], [-3.66, -0.5, 28.4], [-2.15, 1.0, 46.86], [-0.15, 0.31, 45.95], [-1.75, 8.59, 45.07], [-0.15, 0.31, 43.52], [-1.74, 8.59, 42.66], [-2.14, 1.0, 41.78], [-1.75, 8.59, 40.21], [-2.14, 1.0, 39.34], [-0.15, 0.31, 38.48], [-2.14, 1.0, 36.9], [-0.15, 0.31, 36.04], [-1.75, 8.59, 35.17], [-0.15, 0.31, 33.56], [-1.74, 8.6, 32.75], [-2.16, 1.02, 31.81], [-1.75, 8.61, 30.28], [-2.13, 1.01, 29.38], [-0.15, 0.33, 28.5], [-3.35, 7.21, 46.86], [-1.35, 6.52, 45.95], [-2.94, 5.14, 45.07], [-1.35, 6.52, 43.52], [-2.94, 5.14, 42.66], [-3.34, 7.21, 41.78], [-2.94, 5.14, 40.21], [-3.34, 7.21, 39.34], [-1.35, 6.52, 38.48], [-3.34, 7.21, 36.9], [-1.35, 6.52, 36.04], [-2.94, 5.14, 35.17], [-1.34, 6.53, 33.57], [-2.93, 5.14, 32.79], [-3.37, 7.22, 31.87], [-2.92, 5.14, 30.37], [-3.37, 7.19, 29.57], [-1.45, 6.57, 28.51], [-6.93, -3.14, 46.86], [-4.93, 5.83, 45.95], [-6.53, 4.45, 45.07], [-4.93, 5.83, 43.52], [-6.52, 4.45, 42.66], [-6.92, -3.14, 41.78], [-6.52, 4.45, 40.21], [-6.92, -3.14, 39.34], [-4.93, 5.83, 38.48], [-6.92, -3.14, 36.9], [-4.93, 5.83, 36.04], [-6.52, 4.45, 35.17], [-4.94, 5.82, 33.57], [-6.53, 4.44, 32.75], [-6.91, -3.14, 31.82], [-6.53, 4.41, 30.28], [-6.91, -3.18, 29.44], [-4.9, 5.79, 28.59], [-8.12, 3.07, 46.86], [-6.13, 2.38, 45.95], [-7.72, 1.0, 45.07], [-6.12, 2.38, 43.52], [-7.72, 1.01, 42.66], [-8.11, 3.07, 41.78], [-7.72, 1.0, 40.21], [-8.12, 3.07, 39.34], [-6.13, 2.38, 38.48], [-8.12, 3.07, 36.9], [-6.13, 2.38, 36.04], [-7.72, 1.0, 35.17], [-6.12, 2.38, 33.58], [-7.7, 1.01, 32.76], [-8.12, 3.04, 31.81], [-7.65, 1.02, 30.15], [-8.14, 3.09, 29.38], [-6.07, 2.47, 28.4], [-0.96, 4.45, 46.86], [-7.32, -1.07, 45.95], [-0.56, 2.38, 45.07], [-7.32, -1.07, 43.52], [-0.55, 2.39, 42.66], [-0.95, 4.45, 41.78], [-0.55, 2.38, 40.21], [-0.95, 4.45, 39.34], [-7.32, -1.07, 38.48], [-0.95, 4.45, 36.9], [-7.32, -1.07, 36.04], [-0.55, 2.38, 35.17], [-7.33, -1.07, 33.58], [-0.55, 2.38, 32.73], [-0.91, 4.48, 31.84], [-0.54, 2.39, 30.27], [-0.96, 4.49, 29.49], [-7.42, -1.12, 28.4], [-4.54, 3.76, 46.86], [-2.54, 3.07, 45.95], [-4.14, 1.69, 45.07], [-2.54, 3.07, 43.52], [-4.13, 1.7, 42.66], [-4.53, 3.76, 41.78], [-4.14, 1.69, 40.21], [-4.53, 3.76, 39.34], [-2.54, 3.07, 38.48], [-4.53, 3.76, 36.9], [-2.54, 3.07, 36.04], [-4.14, 1.69, 35.17], [-2.54, 3.06, 33.57], [-4.14, 1.67, 32.75], [-4.52, 3.73, 31.85], [-4.16, 1.62, 30.18], [-4.49, 3.76, 29.53], [-2.51, 3.12, 28.54]], "relaxed_positions_A": [[-2.79, 4.83, 6.9], [-1.53, 2.33, 7.34], [-4.04, 2.34, 7.33], [-2.8, 0.16, 7.33], [-2.79, 1.61, 7.87], [-2.79, 1.6, 9.41], [-5.57, 3.22, 9.37], [-2.79, 4.83, 9.43], [-8.36, 4.83, 10.97], [-4.05, 4.1, 11.49], [-7.1, 4.1, 11.49], [-5.58, 1.45, 11.49], [-2.79, 1.61, 12.03], [-5.58, 3.22, 13.75], [-4.32, 0.73, 14.29], [-1.26, 0.73, 14.29], [-2.79, 3.37, 14.29], [0.0, 0.0, 14.82], [-5.58, 0.0, 16.36], [-2.79, 1.61, 16.37], [-5.58, 3.22, 16.39], [-5.58, 3.22, 17.92], [-6.83, 2.49, 18.45], [-4.32, 2.49, 18.45], [-5.58, 4.67, 18.45], [-5.58, 0.0, 19.0], [-2.79, 1.61, 20.72], [-4.31, 3.95, 21.23], [-6.84, 3.95, 21.25], [-5.58, 1.76, 21.26], [-5.57, 3.23, 21.76], [-5.56, 3.25, 23.3], [-5.6, 0.01, 23.41], [-2.81, 1.51, 23.36], [-2.82, 1.59, 24.9], [-4.08, 0.9, 25.48], [-1.57, 0.87, 25.48], [-2.8, 3.06, 25.37], [-5.55, 3.29, 25.8], [-5.57, -0.0, 6.9], [-4.32, 7.16, 7.34], [-6.83, -2.49, 7.33], [-5.58, 4.99, 7.33], [-5.58, -3.22, 7.87], [-5.58, 6.43, 9.41], [-8.36, -1.61, 9.37], [-5.57, -0.0, 9.43], [-2.79, 4.83, 10.97], [-6.83, -0.73, 11.49], [-1.53, 4.1, 11.49], [-8.36, -3.37, 11.49], [-5.58, -3.22, 12.03], [0.0, 3.22, 13.75], [-7.1, -4.1, 14.29], [-4.05, 5.56, 14.29], [-5.58, -1.45, 14.29], [-2.79, 4.83, 14.82], [-8.36, -4.83, 16.36], [-5.58, 6.44, 16.37], [0.0, 3.22, 16.39], [0.0, 3.22, 17.92], [-1.26, 2.49, 18.45], [-7.1, -2.34, 18.45], [-8.36, -0.15, 18.45], [-8.36, -4.83, 19.0], [-5.58, -3.22, 20.72], [-7.1, -0.88, 21.26], [-1.26, 3.95, 21.24], [-0.0, 1.76, 21.27], [-0.0, 3.22, 21.77], [-8.38, -1.59, 23.31], [-0.01, 9.63, 23.4], [-5.61, -3.14, 23.37], [-5.58, -3.18, 24.91], [-6.83, -3.92, 25.45], [-4.31, 5.74, 25.39], [-5.57, -1.75, 25.49], [-0.05, 3.19, 25.82], [-8.36, 4.83, 6.9], [-7.11, 2.33, 7.34], [-1.25, 7.17, 7.33], [-0.01, 4.99, 7.33], [-0.0, 6.44, 7.87], [-0.0, 6.43, 9.41], [-2.79, -1.61, 9.37], [-8.36, 4.83, 9.43], [-5.57, 0.0, 10.97], [-1.26, 8.93, 11.49], [-4.32, -0.73, 11.49], [-2.79, 6.28, 11.49], [-8.36, 1.61, 12.03], [-2.79, -1.61, 13.75], [-1.53, 5.56, 14.29], [-6.83, 0.73, 14.29], [0.0, 8.2, 14.29], [-5.58, 0.0, 14.82], [-2.79, 4.83, 16.36], [0.0, 6.44, 16.37], [-2.79, 8.05, 16.39], [-2.79, 8.05, 17.92], [-4.05, -2.34, 18.45], [-1.53, 7.32, 18.45], [-2.79, -0.15, 18.45], [-2.79, 4.83, 19.0], [0.0, 6.44, 20.72], [-1.52, 8.78, 21.27], [-4.05, -0.88, 21.29], [-2.78, 6.59, 21.25], [-2.78, 8.04, 21.79], [-2.76, 8.01, 23.33], [-2.78, 4.85, 23.37], [-8.26, 1.64, 23.42], [-8.33, 1.6, 24.97], [-1.24, 5.69, 25.43], [-7.09, 0.87, 25.55], [0.01, 7.87, 25.53], [-2.77, 8.02, 25.86], [-5.74, 0.29, 46.77], [-3.75, -0.4, 45.87], [-5.34, -1.78, 44.99], [-3.74, -0.39, 43.43], [-5.33, -1.77, 42.57], [-5.73, 0.3, 41.7], [-5.34, -1.77, 40.12], [-5.74, 0.3, 39.26], [-3.74, -0.39, 38.39], [-5.74, 0.3, 36.82], [-3.74, -0.39, 35.95], [-5.34, -1.77, 35.09], [-3.72, -0.41, 33.54], [-5.36, -1.75, 32.67], [-5.74, 0.3, 31.88], [-5.4, -1.64, 30.14], [-5.73, 0.27, 28.9], [-3.63, -0.53, 28.35], [-2.16, 0.98, 46.77], [-0.16, 0.29, 45.87], [-1.76, 8.57, 44.99], [-0.16, 0.3, 43.43], [-1.75, 8.58, 42.57], [-2.15, 0.99, 41.7], [-1.75, 8.57, 40.12], [-2.15, 0.99, 39.26], [-0.16, 0.3, 38.39], [-2.15, 0.99, 36.82], [-0.16, 0.3, 35.95], [-1.75, 8.57, 35.09], [-0.16, 0.3, 33.5], [-1.75, 8.58, 32.64], [-2.18, 1.0, 31.76], [-1.75, 8.59, 30.25], [-2.15, 0.99, 29.32], [-0.15, 0.32, 28.49], [-3.35, 7.19, 46.77], [-1.36, 6.5, 45.87], [-2.95, 5.12, 44.99], [-1.35, 6.51, 43.43], [-2.94, 5.13, 42.57], [-3.34, 7.19, 41.7], [-2.95, 5.12, 40.12], [-3.35, 7.19, 39.26], [-1.36, 6.5, 38.39], [-3.35, 7.19, 36.82], [-1.36, 6.5, 35.95], [-2.95, 5.12, 35.09], [-1.35, 6.51, 33.52], [-2.94, 5.12, 32.7], [-3.38, 7.2, 31.82], [-2.93, 5.12, 30.34], [-3.38, 7.18, 29.51], [-1.45, 6.54, 28.53], [-6.94, -3.15, 46.77], [-4.94, 5.81, 45.87], [-6.54, 4.43, 44.99], [-4.94, 5.82, 43.43], [-6.53, 4.44, 42.57], [-6.93, -3.15, 41.7], [-6.53, 4.43, 40.12], [-6.93, -3.15, 39.26], [-4.94, 5.81, 38.39], [-6.93, -3.15, 36.82], [-4.94, 5.81, 35.95], [-6.53, 4.43, 35.09], [-4.95, 5.81, 33.52], [-6.54, 4.42, 32.65], [-6.9, -3.15, 31.77], [-6.55, 4.39, 30.26], [-6.92, -3.18, 29.37], [-4.91, 5.77, 28.61], [-8.13, 3.05, 46.77], [-6.14, 2.36, 45.87], [-7.73, 0.98, 44.99], [-6.13, 2.37, 43.43], [-7.72, 0.99, 42.57], [-8.12, 3.06, 41.7], [-7.73, 0.99, 40.12], [-8.12, 3.05, 39.26], [-6.13, 2.37, 38.39], [-8.12, 3.05, 36.82], [-6.13, 2.36, 35.95], [-7.73, 0.99, 35.09], [-6.13, 2.38, 33.54], [-7.7, 0.99, 32.66], [-8.13, 3.01, 31.77], [-7.6, 0.97, 30.07], [-8.14, 3.06, 29.28], [-6.07, 2.49, 28.36], [-0.96, 4.43, 46.77], [-7.33, -1.09, 45.87], [-0.56, 2.36, 44.99], [-7.33, -1.08, 43.43], [-0.55, 2.37, 42.57], [-0.95, 4.44, 41.7], [-0.56, 2.37, 40.12], [-0.96, 4.43, 39.26], [-7.33, -1.08, 38.39], [-0.96, 4.43, 36.82], [-7.33, -1.08, 35.95], [-0.56, 2.37, 35.09], [-7.35, -1.1, 33.54], [-0.56, 2.37, 32.63], [-0.92, 4.47, 31.79], [-0.55, 2.37, 30.25], [-0.97, 4.48, 29.43], [-7.45, -1.17, 28.36], [-4.55, 3.74, 46.77], [-2.55, 3.05, 45.87], [-4.15, 1.67, 44.99], [-2.55, 3.06, 43.43], [-4.14, 1.68, 42.57], [-4.54, 3.75, 41.7], [-4.14, 1.68, 40.12], [-4.54, 3.74, 39.26], [-2.55, 3.05, 38.39], [-4.54, 3.74, 36.82], [-2.55, 3.05, 35.95], [-4.14, 1.68, 35.09], [-2.54, 3.05, 33.52], [-4.15, 1.64, 32.66], [-4.53, 3.7, 31.81], [-4.22, 1.55, 30.11], [-4.51, 3.73, 29.5], [-2.53, 3.09, 28.56]], "largest_force_eV_per_A": 0.132}, "notes_on_the_results": {"warnings": ["In the slab of CaF₂, the elements' potentials have shifted from the bulk's by amounts that differ by 0.40 eV, and their mean places its edges."]}, "run_times": ["structure search with the learned potential PET-MAD and D3 (243 atoms): 733 s on 16 vCPUs (AMD EPYC).", "r²SCAN+rVV10 potentials and edges of a bulk crystal in our DFT code, 2 runs (3 to 13 atoms): 5 to 9 s each on 16 vCPUs (AMD EPYC, Intel Xeon).", "HSE06 band edges of a bulk crystal in our DFT code, 2 runs (3 to 13 atoms): 5 to 21 s each on 16 vCPUs (Intel Xeon).", "r²SCAN+rVV10 relaxation of a slab in our DFT code, 3 runs (117 to 243 atoms): 100 to 1,117 s each on 16 vCPUs (AMD EPYC, Intel Xeon).", "r²SCAN+rVV10 single point of a slab in our DFT code (243 atoms): 682 s on 60 vCPUs (Intel Xeon).", "r²SCAN+rVV10 single point of a slab in our DFT code, 2 runs (117 to 126 atoms): 110 to 203 s each on 16 vCPUs (AMD EPYC)."]}